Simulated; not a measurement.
{"formula": "Ca2PdIn", "space_group": "R3m", "property": "Bader charges", "method": {"name": "r²SCAN+rVV10, with Bader's analysis of the density", "program": "our DFT code", "known_error": "In our tests on over 100 crystals, our DFT code's and VASP's mean charges of an element differed by 0.01 e in the median, and by about 0.3 e at most, in perchlorates, where our DFT code's match a calculation with all the electrons."}, "notes": ["A Bader charge is not an oxidation state: in a salt it's usually smaller, and in an alloy it also counts how the atoms share the space.", "Our own script averages the atoms' charges, and gives any maximum of the density on a bond between two like atoms of a non-metal or metalloid to those atoms.", "Electrons between the atoms, as in an electride, count as an atom's unless the density has a maximum there."], "caution": "The crystal's structure or ground state is in some doubt; see the notes after the results.", "values": {"mean_charges_e": {"Ca": 1.27, "Pd": -1.59, "In": -0.94}, "mean_basin_volumes_Å3": {"Ca": 16.6, "Pd": 34.2, "In": 36.2}}, "structure": {"cell": {"a": 4.814, "c": 15.476}, "sites": [["Ca", "3a", 0, 0, 0], ["Ca", "3a", 0, 0, 0.2086], ["Pd", "3a", 0, 0, 0.4257], ["In", "3a", 0, 0, 0.7665]], "relaxed_in": "r²SCAN+rVV10", "starting_structure": "a guess, made by putting other elements into a known structure and scaling its cell"}, "ground_state": {"method": "r²SCAN+rVV10", "program": "our DFT code", "energy_above_hull_meV_per_atom": 166, "magnetic_order": "none"}, "notes_on_the_results": {"notes": ["The remaining notes are on the crystal's structure and ground state.", "The crystal's relaxation moved far from the starting structure.", "The crystal's strongest bonds, judged by their lengths, formed layers before its relaxation, and now form a three-dimensional network."]}, "run_times": {"this_property": ["Our DFT code, r²SCAN+rVV10 single point with Bader charges (4 atoms, 2,646 k-points): 36 s on 4 vCPUs (AMD EPYC)."]}}